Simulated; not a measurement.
{"formula": "Sr3RhCmO6", "space_group": "R-3c", "property": "magnetic ground state among collinear orders", "method": {"name": "r²SCAN", "program": "dft", "known_error": "On compounds of Ce, Yb and the actinides in our tests, it told rightly whether a magnet has a net moment or is an antiferromagnet in 29 of 41, and gave moments to 30 of 43 that have no magnetic order."}, "notes": ["The moments are spins alone, and a site's is that within a sphere whose radius is about 0.4 of its atom's shortest bond.", "The values with spin–orbit coupling rest on a further run, with no atom moved and the spins started along c. All the others leave it out.", "Nearly all the compounds of Cm from which the hull is built are copies of like elements' compounds, so a missing competing phase is likelier than usual.", "The gap in r²SCAN is typically 20 to 30% too narrow, by our tests."], "caution": "Some of these results are doubtful; see the notes after them.", "structure": {"cell": {"a": 9.807, "c": 11.525}, "sites": [["Sr", "18e", 0.37, 0, 0.25], ["Rh", "6b", 0, 0, 0], ["Cm", "6a", 0, 0, 0.25], ["O", "36f", 0.0233, 0.1818, 0.3915]], "relaxed_in": "r²SCAN", "starting_structure": "a guess, made by putting other elements into another crystal's structure, with its cell estimated from like compounds, by learned potentials and a fit to DFT's volumes"}, "values": {"magnetic_order": "antiferromagnetic", "kind_of_order_is_decided_in_this_method": true, "net_moment_μB_per_formula_unit": 0.0, "site_moments_μB": {"Cm": [6.33, -6.33]}, "with_spin_orbit": {"sizes_of_spin_moments_μB": {"Cm": 6.14}}, "without_it_on_the_same_k_points": {"sizes_of_spin_moments_μB": {"Cm": 6.33}}, "list_of_orders": [{"order": "the ground state's order (spins opposed in all of the Cm–Cm pairs at 5.76 Å, all at 5.98 Å and none at 6.84 Å)", "energy_meV_per_magnetic_atom": -1.7}, {"order": "spins opposed in all of the Cm–Cm pairs at 5.76 Å, 1/3 at 5.98 Å and 2/3 at 6.84 Å", "energy_meV_per_magnetic_atom": -1.5}, {"order": "spins opposed in half of the Cm–Cm pairs at 5.76 Å, half at 5.98 Å and 1/3 at 6.84 Å", "energy_meV_per_magnetic_atom": -0.9}, {"order": "spins opposed in half of the Cm–Cm pairs at 5.76 Å, half at 5.98 Å and all at 6.84 Å", "energy_meV_per_magnetic_atom": -0.8}, {"order": "parallel spins", "energy_meV_per_magnetic_atom": 0}]}, "ground_state": {"method": "r²SCAN", "program": "dft", "energy_above_hull_meV_per_atom": 0}, "notes_on_the_results": {"notes": ["By their coarse meshes of k-points, the list's energies can be several meV off.", "Spins are opposed in all of the Cm–Cm pairs at 5.76 Å and in all at 5.98 Å. The spins form alternating (101) layers, 3.4 Å apart.", "This is the lowest state found from six collinear starts. The list's distances and energies, per Cm, are from rougher runs with fewer k-points, on the structure relaxed from parallel spins. With the full k-points, and relaxed only where that promised a gain, this state lies 1.8 meV per Cm below parallel spins. Relaxing this order promised next to no gain, so its structure is the one to which the parallel start relaxed. The list leaves out further states, from −0.2 up."]}}